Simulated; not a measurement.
{"series": "Ir clusters on Mo(110)", "what_changes": "the number of atoms", "about": "These values are gathered from the members' own records, and the series may have further members that aren't given here. A pair of members is compared in the methods that have both. The methods disagree on it if two put it in opposite orders, each by more than any stated margin, and it's otherwise too close to tell if one is within that margin. Signs are counted likewise. A percentage is null where the mean size is within the margin. Agreement between methods doesn't show that they're right.", "quantities": [{"quantity": "heaped less flat, for the whole cluster (positive if flat is lower), in eV", "methods_and_checks": ["Slab DFT in our DFT code, on the lowest flat and heaped clusters that a search with learned potentials and DFT found. Each semilocal method relaxed those, and any hybrid's or VASP's values are single points. A positive binding is a gain. One that breaks or much stretches a bond of the slab counts as reacted, and is used only where no other was found, or where most clusters react. A cluster is heaped if an atom sits on top of others, or stands over 1.2 Å above one and clearly further from the slab, so an upright one counts. Any other is called flat, and can be tilted, puckered or even three-dimensional. Either may be a saddle. This method missed our own marks against measurements. In r²SCAN+rVV10, dimers' binding on metals had a median error of 47% (0.09 eV; always guessing the measured median gives 34%), too strong in 6 of 14, with the right sign in 10 of 11 changes over 0.1 eV. Lone atoms' binding, nearly all on metals, had a median error of 26% (0.53 eV; always guessing the measured median gives 15%), too strong in 21 of 26, with the right sign in 48 of 62 changes over 0.1 eV. Whether the flat cluster of six is the lower gave the observed wetting in 50 of 59 pairs, and wrongly said 'wets' in 9 and 'does not wet' in 0, while guessing that metals alone are wetted gets 50. No nitride, silica or passivated face was among these. The search can miss a form's lowest cluster, and the slab, its mesh or a sheet's cell can be too small. A search of twice the effort from another seed, on 25 random pairs whose surface mostly stays intact, ended over 0.1 eV lower for 8 of 129 structures and as much higher for 1 (by at most 1.2 eV, or 11% of that one's binding against free atoms). It found 6 forms that the first hadn't, and missed 3. With a denser mesh (and a metal one layer thicker) or a wider sheet, the binding per atom of 12 clusters of four against free atoms moved by at most 0.09 eV (2%). Heaped less flat moved by at most 0.11 eV (10% of its mean size), but for one case whose new search missed the lowest heap, by 2.0 eV."], "members": [{"member": "2 atoms", "r²SCAN+rVV10": 4.28, "RPBE": 3.79, "PBEsol": 4.59}, {"member": "3 atoms", "r²SCAN+rVV10": 3.3, "RPBE": 2.89, "PBEsol": 3.29}, {"member": "4 atoms", "r²SCAN+rVV10": 2.55, "RPBE": 2.3, "PBEsol": 2.46}, {"member": "5 atoms", "r²SCAN+rVV10": 2.8, "RPBE": 2.65, "PBEsol": 2.61}, {"member": "6 atoms", "r²SCAN+rVV10": 2.93, "RPBE": 2.79, "PBEsol": 2.75}], "agreement": {"margin": 0.05, "all methods": {"on_each_member's_sign": {"agree": 5, "disagree": 0}, "on_each_pair's_order": {"agree": 10, "disagree": 0}}, "RPBE against r²SCAN+rVV10": {"on_each_member's_sign": {"agree": 5, "disagree": 0}, "on_each_pair's_order": {"agree": 10, "disagree": 0}, "mean_difference": -0.288, "mean_absolute_difference_as_percent_of_the_mean_size": 9.1, "mean_absolute_difference_in_changes_between_members_as_percent_of_their_mean_size": 24.2}, "PBEsol against r²SCAN+rVV10": {"on_each_member's_sign": {"agree": 5, "disagree": 0}, "on_each_pair's_order": {"agree": 10, "disagree": 0}, "mean_difference": -0.032, "mean_absolute_difference_as_percent_of_the_mean_size": 4.9, "mean_absolute_difference_in_changes_between_members_as_percent_of_their_mean_size": 29.5}}}, {"quantity": "binding of the last atom, against a lone adatom, in eV", "methods_and_checks": ["Slab DFT in our DFT code, on the lowest flat and heaped clusters that a search with learned potentials and DFT found. Each semilocal method relaxed those, and any hybrid's or VASP's values are single points. A positive binding is a gain. One that breaks or much stretches a bond of the slab counts as reacted, and is used only where no other was found, or where most clusters react. A cluster is heaped if an atom sits on top of others, or stands over 1.2 Å above one and clearly further from the slab, so an upright one counts. Any other is called flat, and can be tilted, puckered or even three-dimensional. Either may be a saddle. This method missed our own marks against measurements. In r²SCAN+rVV10, dimers' binding on metals had a median error of 47% (0.09 eV; always guessing the measured median gives 34%), too strong in 6 of 14, with the right sign in 10 of 11 changes over 0.1 eV. Lone atoms' binding, nearly all on metals, had a median error of 26% (0.53 eV; always guessing the measured median gives 15%), too strong in 21 of 26, with the right sign in 48 of 62 changes over 0.1 eV. Whether the flat cluster of six is the lower gave the observed wetting in 50 of 59 pairs, and wrongly said 'wets' in 9 and 'does not wet' in 0, while guessing that metals alone are wetted gets 50. No nitride, silica or passivated face was among these. The search can miss a form's lowest cluster, and the slab, its mesh or a sheet's cell can be too small. A search of twice the effort from another seed, on 25 random pairs whose surface mostly stays intact, ended over 0.1 eV lower for 8 of 129 structures and as much higher for 1 (by at most 1.2 eV, or 11% of that one's binding against free atoms). It found 6 forms that the first hadn't, and missed 3. With a denser mesh (and a metal one layer thicker) or a wider sheet, the binding per atom of 12 clusters of four against free atoms moved by at most 0.09 eV (2%). Heaped less flat moved by at most 0.11 eV (10% of its mean size), but for one case whose new search missed the lowest heap, by 2.0 eV."], "members": [{"member": "2 atoms", "r²SCAN+rVV10": 0.05, "RPBE": -0.03, "PBEsol": 0.12}, {"member": "3 atoms", "r²SCAN+rVV10": 0.35, "RPBE": 0.23, "PBEsol": 0.38}, {"member": "4 atoms", "r²SCAN+rVV10": 0.38, "RPBE": 0.28, "PBEsol": 0.43}, {"member": "5 atoms", "r²SCAN+rVV10": 0.43, "RPBE": 0.32, "PBEsol": 0.47}, {"member": "6 atoms", "r²SCAN+rVV10": 0.34, "RPBE": 0.22, "PBEsol": 0.37}], "agreement": {"margin": 0.05, "all methods": {"on_each_member's_sign": {"agree": 4, "disagree": 0, "too_close_to_tell": 1}, "on_each_pair's_order": {"agree": 6, "disagree": 0, "too_close_to_tell": 4}}, "RPBE against r²SCAN+rVV10": {"on_each_member's_sign": {"agree": 4, "disagree": 0, "too_close_to_tell": 1}, "on_each_pair's_order": {"agree": 6, "disagree": 0, "too_close_to_tell": 4}, "mean_difference": -0.106, "mean_absolute_difference_as_percent_of_the_mean_size": 34.2, "mean_absolute_difference_in_changes_between_members_as_percent_of_their_mean_size": 12.5}, "PBEsol against r²SCAN+rVV10": {"on_each_member's_sign": {"agree": 4, "disagree": 0, "too_close_to_tell": 1}, "on_each_pair's_order": {"agree": 6, "disagree": 0, "too_close_to_tell": 4}, "mean_difference": 0.044, "mean_absolute_difference_as_percent_of_the_mean_size": 14.2, "mean_absolute_difference_in_changes_between_members_as_percent_of_their_mean_size": 12.5}}}, {"quantity": "energy per atom over the bulk metal, in eV", "methods_and_checks": ["Slab DFT in our DFT code, on the lowest flat and heaped clusters that a search with learned potentials and DFT found. Each semilocal method relaxed those, and any hybrid's or VASP's values are single points. A positive binding is a gain. One that breaks or much stretches a bond of the slab counts as reacted, and is used only where no other was found, or where most clusters react. A cluster is heaped if an atom sits on top of others, or stands over 1.2 Å above one and clearly further from the slab, so an upright one counts. Any other is called flat, and can be tilted, puckered or even three-dimensional. Either may be a saddle. This method missed our own marks against measurements. In r²SCAN+rVV10, dimers' binding on metals had a median error of 47% (0.09 eV; always guessing the measured median gives 34%), too strong in 6 of 14, with the right sign in 10 of 11 changes over 0.1 eV. Lone atoms' binding, nearly all on metals, had a median error of 26% (0.53 eV; always guessing the measured median gives 15%), too strong in 21 of 26, with the right sign in 48 of 62 changes over 0.1 eV. Whether the flat cluster of six is the lower gave the observed wetting in 50 of 59 pairs, and wrongly said 'wets' in 9 and 'does not wet' in 0, while guessing that metals alone are wetted gets 50. No nitride, silica or passivated face was among these. The search can miss a form's lowest cluster, and the slab, its mesh or a sheet's cell can be too small. A search of twice the effort from another seed, on 25 random pairs whose surface mostly stays intact, ended over 0.1 eV lower for 8 of 129 structures and as much higher for 1 (by at most 1.2 eV, or 11% of that one's binding against free atoms). It found 6 forms that the first hadn't, and missed 3. With a denser mesh (and a metal one layer thicker) or a wider sheet, the binding per atom of 12 clusters of four against free atoms moved by at most 0.09 eV (2%). Heaped less flat moved by at most 0.11 eV (10% of its mean size), but for one case whose new search missed the lowest heap, by 2.0 eV."], "members": [{"member": "2 atoms", "r²SCAN+rVV10": 0.13, "RPBE": -0.14, "PBEsol": 0.18}, {"member": "3 atoms", "r²SCAN+rVV10": 0.03, "RPBE": -0.23, "PBEsol": 0.07}, {"member": "4 atoms", "r²SCAN+rVV10": -0.04, "RPBE": -0.28, "PBEsol": 0.01}, {"member": "5 atoms", "r²SCAN+rVV10": -0.09, "RPBE": -0.32, "PBEsol": -0.04}, {"member": "6 atoms", "r²SCAN+rVV10": -0.1, "RPBE": -0.33, "PBEsol": -0.06}], "agreement": {"margin": 0.04, "all methods": {"on_each_member's_sign": {"agree": 1, "disagree": 2, "too_close_to_tell": 2}, "on_each_pair's_order": {"agree": 8, "disagree": 0, "too_close_to_tell": 2}}, "RPBE against r²SCAN+rVV10": {"on_each_member's_sign": {"agree": 2, "disagree": 1, "too_close_to_tell": 2}, "on_each_pair's_order": {"agree": 8, "disagree": 0, "too_close_to_tell": 2}, "mean_difference": -0.246, "mean_absolute_difference_as_percent_of_the_mean_size": 315.4, "mean_absolute_difference_in_changes_between_members_as_percent_of_their_mean_size": 19.0}, "PBEsol against r²SCAN+rVV10": {"on_each_member's_sign": {"agree": 2, "disagree": 0, "too_close_to_tell": 3}, "on_each_pair's_order": {"agree": 9, "disagree": 0, "too_close_to_tell": 1}, "mean_difference": 0.046, "mean_absolute_difference_as_percent_of_the_mean_size": 59.0, "mean_absolute_difference_in_changes_between_members_as_percent_of_their_mean_size": 5.2}}}]}